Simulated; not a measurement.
{"what": "One Ar atom of 25 eV hits a rearranged form of bare β-Si₃N₄(0001), along the normal, as an ion from a plasma would", "aimed_at": "point 2 of an evenly scattered sequence", "series": "Other records change one of the energy, the projectile, the angle, the aim and the surface.", "method": "Born–Oppenheimer dynamics on r²SCAN forces from plane-wave PAW DFT in VASP, at a cutoff of 400 eV, with the PAW files Si_GW, N_GW_new, H_GW and Ar_GW, the Γ point, Gaussian smearing of 0.08 eV and no dipole correction. Our script moved the atoms by velocity Verlet, with a varying time step. The slab was relaxed in r²SCAN, to forces of 0.02 eV/Å, and starts at rest, with no thermal or zero-point motion. The Ar arrives as a neutral atom with 25 eV far from the surface, and stands for an ion that has been neutralised on its way in. The atoms at the slab's back are on weak springs, with friction and a mass of at least 16 daltons, so that they take up the shock as a deep solid would. Atoms over 4.9 Å to the side of the first contact have a weaker friction, which takes up what would have spread sideways, unless the projectile has touched them or they're off their sites. Spin-polarised states are tried as atoms come loose. They're also tried every 70 steps while a bond is broken. If a trial's state is lower, and the atom or group that gains the moment is loose, that gets the difference back as motion, having been pulled back by too high a state. Otherwise the difference is lost. Whatever comes clear of the slab is taken out of the cell, and its energy is corrected for the rest of its way by calculating it and the slab apart. The run ends 60 fs after the last atom had 1 eV or was on its way out, or at a limit of time or steps. It goes on for up to 510 fs after the hardest collision while a halogen, or a projectile heavier than He, is driven in and most of the energy is potential, since it may then rebound. If a bond has changed, an atom other than H is over 2 Å from its place, or the slab has gained or lost an atom, it's then relaxed with its back held, which is a sudden quench.", "surface": "The slab was cut from the bulk crystal, with five atomic planes. Its lowest layers are held at the bulk's places, and their cut bonds are capped with H. Its top was annealed with the learned potential PET-MAD-S 1.6, and r²SCAN+rVV10 then chose among several forms. This is the cleaved face, whose threefold Si and twofold N atoms have states in the gap. The crystal's own narrow channels run straight through the slab, to its held back. All that, and any count in its name, describes the surface as it was first made. A further search with nothing added, on learned potentials and then in DFT, found a rearranged form, which is the start here. Its energy against the first, in eV a cell, is -1.51 in r²SCAN+rVV10, -1.93 in RPBE and -1.71 in rev-vdW-DF2. Back bonds broken: 3 Si–N. New ones: 9 Si–N. Pairs of tetrahedra that share an edge, which may be unusually reactive: 9, against 0 at first. A real surface needn't have this form. The cell is Si₄₅N₆₀H₁₈, over 150 Å², and 7.5 Å thick. Here only 60 atoms count as its back, and the rest are free.", "known_errors": "This is one trajectory, and no yield or mean. The first collision changes smoothly with the aim and the energy, but what leaves and what damage stays can change wholly with a shift of a few tenths of an Å, as a real surface's vibrations would bring. The surface is undamaged, where one under a plasma is soon disordered. The electrons stay in their ground state, so an ion's neutralisation energy and any heating of the electrons are left out. Along the part of its path that lies no more than 1 Å outside the slab, Lindhard and Scharff's formula puts the projectile's loss to them at 1.1 eV (4% of its energy), which is only a rough guide for so slow an atom, and ignores the slab's gap, which should lessen it. The usual cells' sizes and frictions were tested with the learned potential NEP89 and a ZBL repulsion, on 780 impacts of Ar at 25 to 75 eV on 13 surfaces, against cells of about 800 to 1,500 atoms, which for the amorphous ones were wider but no deeper. The projectile's fate was the same in 97%, and the energy that it kept differed by a mean 0.4% of the impact's. Where either cell lost an atom off its top, both lost as many in about 70%. The counts of broken bonds differed by 28% of their mean. This sort of impact hasn't been checked against measurements.", "depths": "Depths count down from the host's top, which is the highest atom of its own elements in the slab at rest, outside any loose molecule, and are negative above that. Bonds are judged by distance.", "first_atoms_near_the_line_of_flight_in_r²SCAN": [{"atom": "N", "depth_Å": 0.46, "off_the_line_by_Å": 0.67, "bonded_to": "3 Si", "its_shortest_bond_Å": 1.75, "Bader_charge_e": -2.21}, {"atom": "Si", "depth_Å": 0.9, "off_the_line_by_Å": 1.64, "bonded_to": "4 N", "its_shortest_bond_Å": 1.75, "Bader_charge_e": 2.97}, {"atom": "Si", "depth_Å": 1.94, "off_the_line_by_Å": 1.28, "bonded_to": "4 N", "its_shortest_bond_Å": 1.72, "Bader_charge_e": 3.04}, {"atom": "N", "depth_Å": 1.99, "off_the_line_by_Å": 1.83, "bonded_to": "3 Si", "its_shortest_bond_Å": 1.71, "Bader_charge_e": -2.26}], "outcome_in_r²SCAN": "The Ar is reflected, and keeps 3.43 eV (13.7% of its energy). Nothing else leaves within 312 fs. No bond is left broken or new.", "the_trajectory_in_r²SCAN": {"fs": 312, "steps": 126, "the_projectile's_greatest_depth_Å": 1.06, "its_closest_approaches_Å": {"N": 1.72, "Si": 2.1}, "what_came_clear": [{"what": "Ar", "through": "the top", "clear_after_fs": 253, "kinetic_energy_far_away_eV": 3.43, "degrees_from_the_normal": 27, "turned_by_degrees": 153, "cost_of_the_rest_of_its_way_when_taken_out_eV": 0.02}], "greatest_kinetic_energy_of_one_of_the_slab's_atoms_eV": {"Si": {"in_the_trajectory": 2.16, "from_a_head-on_collision_of_two_free_atoms": 24.24}, "N": {"in_the_trajectory": 5.03, "from_a_head-on_collision_of_two_free_atoms": 19.22}}, "where_the_energy_is_at_the_end_eV": {"the_motion_of_all_that_left": 3.43, "the_motion_of_all_that_stayed": 4.59, "potential_energy": 4.8, "taken_up_by_friction": 12.41, "lost_by_the_total's_error": -0.22}, "some_steps": {"columns": ["fs", "the projectile's depth, Å", "its kinetic energy, eV", "its nearest atom, Å", "the slab's kinetic energy, eV", "the potential energy, eV"], "rows": [[1.2, -2.82, 25.0, "N 3.35", 0.0, 0.0], [7.1, -2.17, 24.76, "N 2.72", 0.0, 0.23], [13.1, -1.52, 22.85, "N 2.12", 0.09, 2.04], [19.7, -0.89, 15.03, "N 1.73", 2.16, 7.82], [21.2, -0.76, 12.85, "N 1.72", 3.29, 8.88], [29.4, -0.26, 6.69, "N 2.01", 8.22, 10.08], [42.0, 0.21, 5.51, "Si 2.42", 8.8, 10.65], [55.1, 0.55, 4.16, "N 2.43", 5.39, 15.21], [116.8, 0.99, 0.75, "N 2.50", 6.01, 15.76], [167.3, -0.04, 2.2, "N 2.60", 6.2, 11.91], [220.2, -1.82, 3.44, "Si 3.34", 7.83, 6.36], [253.4, -3.03, 3.45, "N 3.91", 6.01, 6.47], [295.5, null, null, null, 4.82, 5.47]]}}, "the_hardest_collision": {"about": "The step with the greatest force on the projectile, before anything had left. Its potential energy counts from the slab at rest and the projectile far away, and is a single point in each method on r²SCAN's structures.", "fs": 21.2, "depth_Å": -0.76, "nearest_atom": "N", "distance_Å": 1.72, "r²SCAN_force_eV_per_Å": 21.5, "the_projectile's_kinetic_energy_eV": 12.85, "potential_energy_eV": {"r²SCAN": 8.88, "r²SCAN+rVV10": 8.74, "PBEsol": 8.3, "RPBE": 9.17}, "the_methods'_spread": "0.87 eV, which is 3% of the impact's energy", "potential_energy_in_tests_eV": {"r²SCAN with more k-points": 8.88}}, "starting_structure": {"about": "36 atoms at and beneath the first contact, relaxed in r²SCAN. All places are in Cartesian Å, with x and y from the aim, and z from the host's top. The line of flight crosses x = y = 0 at z = 1.99.", "cell": [[-6.579, 11.395, 0.0], [-13.158, 0.0, 0.0], [0.0, 0.0, 21.5]], "r²SCAN_gap_on_these_k-points_eV": 3.24, "atoms": ["N 2.89 2.30 0.00", "N -3.69 -1.49 0.00", "N -0.61 -0.27 -0.46", "N -4.77 1.12 -0.53", "N 1.81 -2.68 -0.53", "Si -2.12 -1.38 -0.61", "Si 4.46 2.42 -0.61", "Si 1.73 3.22 -0.66", "Si 1.73 -4.38 -0.66", "Si -4.85 -0.57 -0.66", "N -1.01 -2.71 -0.78", "N -1.01 4.89 -0.78", "Si 0.46 -1.57 -0.90", "N -2.11 2.03 -1.71", "N 4.47 -1.77 -1.71", "Si -1.20 3.55 -1.86", "Si -1.20 -4.05 -1.86", "N 0.47 2.95 -1.88", "N 0.47 -4.65 -1.88", "Si 2.75 -2.10 -1.93", "Si -3.83 1.70 -1.93", "Si -1.15 0.55 -1.94", "N 1.66 -0.76 -1.99", "N -2.34 -0.67 -2.19", "N -1.79 -3.33 -3.36", "Si 1.50 0.20 -3.39", "N -0.19 0.52 -3.40", "N 2.25 -3.00 -3.40", "N -4.33 0.80 -3.40", "N 2.29 1.73 -3.42", "Si -2.61 -1.77 -3.44", "Si 1.29 3.14 -3.44", "Si -1.10 0.45 -4.86", "N 2.03 -0.60 -4.86", "N -2.12 -0.95 -4.86", "N -2.14 1.82 -4.86"]}, "run_times": ["r²SCAN relaxation in VASP (123 atoms): 603 s on 32 vCPUs (Intel Xeon).", "single points of a free atom or molecule in VASP, in several spin states (r²SCAN) (1 atoms): 32 s on 16 vCPUs (AMD EPYC).", "a leg of a r²SCAN trajectory in VASP (124 atoms): 6,474 s on 32 vCPUs (AMD EPYC).", "single points in VASP (r²SCAN, r²SCAN+rVV10, PBEsol, RPBE), 2 runs (123 to 124 atoms): 284 to 645 s each on 32 vCPUs (AMD EPYC).", "single points of a free atom or molecule in VASP, in several spin states (r²SCAN, r²SCAN+rVV10, PBEsol, RPBE) (1 atoms): 54 s on 16 vCPUs (AMD EPYC).", "r²SCAN single point in VASP, with Bader's charges by critic2 (123 atoms): 191 s on 32 vCPUs (Intel Xeon).", "single point in VASP (r²SCAN), 2 runs (123 to 124 atoms): 275 to 290 s each on 32 vCPUs (Intel Xeon)."]}